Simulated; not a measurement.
{"reaction": "CuCl + HCl → CuHCl2", "what": "Oxidative addition in the gas: the metal inserts into the Cl–H bond of HCl.", "about": "One reaction of two uncharged molecules in the gas. The first is a precursor for atomic layer or chemical vapour deposition, a fragment of one or the product of its earlier exchanges, and the other a co-reactant, etchant, by-product or radical that it may meet. Such reactions run where doses overlap, and are only analogues of those on a surface. The reaction was listed by rule, so the same pair may react faster in another way, and its molecules may never have been made. Each is taken as a monomer, though some, such as BH3 and many of Al's, dimerise. Formulas show which atoms are joined, and no multiple bonds.", "method": {"program": "PySCF 2.15.1, in Gaussian basis sets with density fitting. Elements beyond Kr have scalar-relativistic core potentials, and lighter ones no relativity.", "search": "The learned potential OrbMol-v2 searched each molecule's shapes, conformers and spins. It sought the path from random guesses with the bonds half made, and by drawing the free molecules together, and followed each saddle down on both sides. Isomers of one complex are taken to interconvert freely.", "structures": "The lowest few forms of each molecule and the lowest path's saddles were relaxed in ωB97X-D3(BJ), in def2-TZVP with def2-SVP on C and H. So were that path's intermediates, and the reactants' complex and the deepest one where the potential binds them by over 34 kJ/mol, in one whole spin. That functional also gave the harmonic vibrations (by finite differences), the dipoles, the Mayer bond orders and the Hirshfeld charges, whose free atoms are spherical, spin-restricted Hartree–Fock ones.", "energies": "Single points on those structures in def2-TZVPD, with no counterpoise correction. ωB97M-V is the main method, and each molecule has the spin that is lowest in it. Open shells are unrestricted, and so is a singlet saddle, pair's complex or molecule with a partly filled d shell, where ωB97X-D3(BJ) finds that lower. Those states were tested for stability only in that functional, from which the others start. The d⁰ molecules of Cr, Ru and Os were tested too, unless a doubt says otherwise, but are taken as open shells only where all four functionals prefer that by 8 kJ/mol or more, since exact exchange favours it. Other singlet molecules are restricted and untested. r²SCAN has no exact exchange, and usually puts barriers too low. Spin–orbit coupling is left out, but for the levels of free O, OH and halogen atoms, which are from separate first-order PBE0 runs in our DFT code.", "CCSD(T)": "On restricted Hartree–Fock orbitals with a frozen core, in def2-TZVPP, plus MP2's change on going to def2-QZVPP. It isn't extrapolated to a complete basis. Transition metals' outer s and p shells, and the d shells of Ga to Br and In to I, are correlated in these valence bases with no counterpoise correction, which overbinds their saddles and complexes (by up to 26 kJ/mol, or 39%, in a few tests in MP2).", "thermal_terms": "Ideal gases at 1 bar, of rigid rotors with unscaled harmonic vibrations, each in one conformer. The entropy of modes under about 100 cm⁻¹ is damped by Grimme's formula. All the methods share these terms.", "rates": "Transition-state theory from the free reactants over each saddle, with Eckart's tunnelling. That is in series with their meeting, as hard spheres 5 Å across, and with the products' parting, by detailed balance with such a meeting (or for a single product, with its falling apart at kT/h). They're forward rates, in the limit of high pressure, with any complex in a steady state. An error of 10 kJ/mol changes one eightfold at 300 °C. The shared entropies' error can be tenfold too, and isn't in the spread."}, "known_errors": ["Against measurements on small molecules, ωB97M-V missed three of our five marks. Its reaction enthalpies are off by 7 kJ/mol on average (8%) in 27 cases with no transition metal, which passed, and by 20 (24%) in 14 with one, which missed. Its 16 rates of abstraction are off threefold on average, which passed. Its 12 other rates are off twentyfold, and their changes between like cases by 106%, which missed. The worst are its only two of transition metals: Ti(NMe2)4 with NH3 is ten million times too slow, for no known reason, and Fe(CO)4 with H2, which changes spin, 20,000 times too fast. Its 20 activation energies are off by 7 kJ/mol (42%), which missed. In that order CCSD(T), which lacks that Ti case, is off by 6%, 16%, elevenfold, eightfold and 21%. Four more cases have no calculated rate. Nearly all the rates are of silanes and germanes, and none is of Mo, W, Ru, Rh or Ir, nor of an exchange between centres, a silylation, an addition to an oxo or a transfer of O.", "In 47 random cases with a rate, most of them small, a separate search from other random starts gave one over ten times higher in 1 (2%), by 300,000 times, and over ten times lower in 2.", "DFT refines only the potential's lowest saddle for a stage, unless that fails. "], "caution": "Some of these results are doubtful; see the notes after them.", "molecules": {"CuCl": {"spin": "singlet", "charges_e": ["Cu +0.42"], "dipole_D": 5.57, "symmetry_number": 1}, "HCl": {"spin": "singlet", "reacting_bonds": ["Cl–H 1.28 Å, order 0.99"], "charges_e": ["Cl -0.13"], "dipole_D": 1.26, "symmetry_number": 1}, "CuHCl2": {"spin": "triplet", "reacting_bonds": ["Cu–Cl 2.07 Å, order 1.03", "Cu–H 1.65 Å, order 0.55"], "charges_e": ["Cu +0.50"], "dipole_D": 1.5, "symmetry_number": 2}}, "the_parted_bond_in_the_product": "Cl–H 3.12 Å, order 0.05", "reaction_enthalpy_at_298_K_kJ_mol": {"ωB97M-V": 197.9, "PW6B95-D3(BJ)": 171.3, "PBE0-D3(BJ)": 158.1, "r²SCAN-D4": 88.3, "CCSD(T)": 194.3, "range": "109.6 kJ/mol, 68% of their mean size", "signs": "agree"}, "of_which_zero_point_kJ_mol": -6.8, "reaction_entropy_at_298_K_J_mol_K": -98.1, "ωB97M-V_reaction_free_energy_at_1_bar_kJ_mol": {"100 °C": 235.0, "200 °C": 245.5, "300 °C": 255.8, "400 °C": 266.1}, "paths": [{"whole_spin": "singlet", "tries": 240, "path": "None was found, which doesn't show that the reaction is slow.", "lowest_complexes_found": [{"what": "the reactants' complex", "enthalpy_over_the_free_reactants_at_298_K_kJ_mol": {"ωB97M-V": -76.1, "PW6B95-D3(BJ)": -76.1, "PBE0-D3(BJ)": -81.3, "r²SCAN-D4": -98.9, "range": "22.8 kJ/mol, 27% of their mean size", "signs": "agree"}, "entropy_at_298_K_J_mol_K": -113.3, "parting": ["Cl–H 1.29 Å, order 0.95"], "forming": ["Cu–Cl 2.23 Å, order 0.48", "Cu–H 2.74 Å, order 0.00"], "charge_on_the_first_reactants_atoms_e": -0.21}]}, {"whole_spin": "triplet", "tries": 192, "path": "The lowest found. A lower one may exist.", "stages": [{"saddle_between": "the reactants' complex and the product, by descents in DFT", "imaginary_mode_cm-1": "695i", "enthalpy_over_the_free_reactants_at_298_K_kJ_mol": {"ωB97M-V": 251.6, "PW6B95-D3(BJ)": 230.8, "PBE0-D3(BJ)": 213.2, "r²SCAN-D4": 168.0, "CCSD(T)": 251.1, "range": "83.6 kJ/mol, 37% of their mean size", "signs": "agree"}, "of_which_zero_point_kJ_mol": -6.4, "entropy_at_298_K_J_mol_K": -102.5, "parting": ["Cl–H 1.47 Å, order 0.56"], "forming": ["Cu–Cl 2.48 Å, order 0.49", "Cu–H 1.80 Å, order 0.45"], "charge_on_the_first_reactants_atoms_e": 0.13, "spin_on_them": 1.49, "structure_Å": "Cu 0.00 0.00 0.00; Cl -1.66 0.41 -1.20; Cl -0.71 0.20 2.36; H 0.57 -0.13 1.70"}]}], "rates": {"whole_spin": "triplet", "caution": "The singlet path has no rate, and may lie lower, so the real rate may be far higher than the one given.", "°C": [100, 200, 300, 400], "log10_rate_constant_cm3_per_molecule_and_s": {"ωB97M-V": [-46.9, -39.3, -34.4, -30.9], "PW6B95-D3(BJ)": [-44.0, -37.0, -32.5, -29.2], "PBE0-D3(BJ)": [-41.5, -35.1, -30.9, -27.9], "r²SCAN-D4": [-35.2, -30.1, -26.7, -24.4], "CCSD(T)": [-46.8, -39.3, -34.3, -30.8], "range": [11.7, 9.2, 7.7, 6.5]}, "ωB97M-V_log10_chance_per_collision": [-37.5, -30.0, -25.1, -21.6], "ωB97M-V_limited_at_300_°C_by": "a saddle", "ωB97M-V_tunnelling_factor_at_the_highest_saddle": [1.4, 1.2, 1.1, 1.1]}, "doubts": ["A single product has to lose its energy in collisions, so at a reactor's low pressure the rate can be far lower, or the product may fall apart in another way.", "The singlet path has no rate, and may lie lower, so the real rate may be far higher than the one given.", "Some of these results are doubtful; see the notes after them."], "notes_on_the_results": {"caution": ["No singlet minimum was found for CuHCl2. In ωB97X-D3(BJ) every such start rearranged, the best to a form at least 278 kJ/mol lower, in which a new Cl–H bond has formed and a ligand has left the Cu. So the values below are for a high-lying triplet, and not for what the pair would really form."], "doubts": ["CCSD(T) is unsure for CuHCl2, whose T1 diagnostic is 0.062.", "In ωB97X-D3(BJ) CuHCl2 has a singlet form at least 278 kJ/mol lower, in which a new Cl–H bond has formed and a ligand has left the Cu, so it may not last.", "The rate is the triplet path's, which the reactants in their lowest spins can reach only by a change of spin. That crossing wasn't calculated, and can make it far slower."]}, "run_times": ["search over shapes, conformers and spins, with the learned potential OrbMol-v2, 3 runs (2 to 4 atoms): 8 to 20 s each on 4 vCPUs (AMD EPYC).", "ωB97X-D3(BJ) relaxations and vibrations, and single points in four functionals, in PySCF, 2 runs (2 to 4 atoms): 22 to 366 s each on 16 vCPUs (AMD EPYC, Intel Xeon).", "ωB97X-D3(BJ) relaxations and vibrations, and single points in four functionals, in PySCF (2 atoms): 8 s on 4 vCPUs (AMD EPYC).", "search for a reaction's path, with the learned potential OrbMol-v2, 4 runs (4 atoms): 63 to 118 s each on 16 vCPUs (AMD EPYC, Intel Xeon).", "ωB97X-D3(BJ) relaxation of a complex, its vibrations, and single points in four functionals, in PySCF (4 atoms): 120 s on 4 vCPUs (AMD EPYC).", "ωB97X-D3(BJ) saddle search and vibrations, and single points in four functionals, in PySCF (4 atoms): 976 s on 4 vCPUs (AMD EPYC).", "CCSD(T) in a triple-zeta basis, and MP2 in that and a quadruple-zeta one, in PySCF, 2 runs (4 atoms): 445 to 1,104 s each on 8 vCPUs (AMD EPYC).", "CCSD(T) in a triple-zeta basis, and MP2 in that and a quadruple-zeta one, in PySCF, 2 runs (2 atoms): 4 to 59 s each on 4 vCPUs (AMD EPYC)."]}